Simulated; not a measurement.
{"material": "P6₃/mmc Al₅C₃N(0001) on F-43m GaSb(111)A", "family": "junctions of semiconductors and insulators", "design": {"substrate": "GaSb", "film": "Al5C3N", "fit": 1}, "method": "One abrupt interface between two stoichiometric slabs in vacuum, at 0 K, with the film strained to the substrate. Indices are on the axes of each space group's standard setting. Each crystal was relaxed beforehand in r²SCAN+rVV10 in VASP. The learned potential PET-MAD ranked its faces and endings, and with D3 chose the arrangement, and but for magnetic metals and some other magnets set the film's thinning and inner displacements and each slab's far face, which DFT holds as they are. r²SCAN+rVV10 in our DFT code (PAW, 480 eV, dipole correction) relaxed up to 6 Å on each side of the interface, and the same atoms of each slab alone, for up to three pairs of endings. The values are those of the pair with the highest work of separation less the cost of its two cuts, which is the potential's less what the bare slabs gain in DFT. Band edges are those of the unstrained bulk crystals in HSE06, plus any spin–orbit shift from r²SCAN in VASP, lined up by the atoms' potentials in each slab's middle, and followed to the interface along any field there.", "check_against_measurements": {"summary": "The valence offsets were compared with published measurements on 103 pairs, whatever face was measured, and the conduction offsets on 40, many of them derived from measured gaps. They were 0.91 and 0.93 eV off (root mean square). Half of the valence offsets were within 0.38 eV, but 19 missed by over 1 eV, and the worst by 3.9 eV. Sorted afterwards, those with a face that is said to be made neutral by a partly filled plane, or with a warning of a field, did no better than predicting no change, and those with a gap of over 6 eV were about 1.2 eV off. The work and the dipole are unchecked. About a fifth of the library was added after this comparison: most of its magnets, ordered alloys and semimetals, every crystal of over 24 atoms, and those with Pr, Nd or a noble gas.", "properties": {"valence offset": {"bar": "missed, with a mean error in a change of 0.92 eV, against a bar of 0.35 and 1.76 for predicting no change", "least_change_taken_as_resolved": "0.95 eV"}, "conduction offset": {"bar": "missed, with a mean error in a change of 0.70 eV, against a bar of 0.35 and 1.42 for predicting no change", "least_change_taken_as_resolved": "0.95 eV"}}}, "known_limit": "Our DFT code often warns that a k-mesh, which is shifted off Γ, lacks the crystal's symmetry. For 107 bulk crystals with that warning, the HSE06 gaps were within 0.1 eV of VASP's. Its effect on the slabs is untested.", "warnings": ["Nothing tests how far the two crystals would react in time, or whether this interface could be grown. Other faces, endings or oxygen contents can give very different values."], "caution": "Some of these results are doubtful; see the notes after them.", "substrate": {"formula": "GaSb", "space_group": "F-43m", "lattice_lengths_A": [6.11, 6.11, 6.11], "face": "(111)A", "cells_in_the_ending": 4, "outer_planes_before_relaxing": "Ga₃, Sb₄ at 0.9 Å", "on_the_relaxed_bare_face": "each element's outermost atom lies at a depth of 0.0 Å for Ga and 0.0 Å for Sb", "hse06_gap_eV": 0.61, "r2scan_rvv10_gap_without_spin_orbit_coupling_eV": 0.49, "spin_orbit_coupling_included": true, "bare_ionisation_energy_eV": 4.17, "bare_electron_affinity_eV": 3.56}, "film": {"formula": "Al5C3N", "space_group": "P6_3/mmc", "lattice_lengths_A": [3.322, 3.322, 20.757], "face": "(0001)", "cells_in_the_ending": 1, "outer_planes_before_relaxing": "AlC, Al at 2.2 Å", "on_the_relaxed_bare_face": "each element's outermost atom lies at a depth of 0.0 Å for Al, 0.3 Å for C and 8.4 Å for N", "note": "The lattice lengths are the unstrained crystal's, and the bare levels the strained film's.", "hse06_gap_eV": 2.3, "r2scan_rvv10_gap_without_spin_orbit_coupling_eV": 1.8, "spin_orbit_coupling_included": false, "bare_ionisation_energy_eV": 4.62, "bare_electron_affinity_eV": 2.32}, "fit": "7 cells of Al₅C₃N(0001) on 4 of GaSb(111)A, with [1-540] along [10-1], in 64.7 Å² and 182 atoms; the film is strained by −1.7% and −1.7% in the plane and +0.9% along its normal", "values": {"valence_offset_eV": -1.57, "conduction_offset_eV": 0.12, "work_of_separation_J_per_m2": 0.61, "shortest_distance_across_A": 2.37, "interface_dipole_eV": -1.12, "alignment": "between types I and II, as the two conduction edges are nearly level"}, "standard_errors": {}, "definitions": {"valence_offset_eV": "The film's valence edge less the substrate's.", "conduction_offset_eV": "The film's conduction edge less the substrate's.", "work_of_separation_J_per_m2": "The energy to part the interface into two relaxed slabs, with the film still strained.", "shortest_distance_across_A": "The shortest distance between an atom of the substrate and one of the film.", "interface_dipole_eV": "How far joining raises the film's levels against the substrate's, from where a common vacuum level puts them."}, "search": ["the learned potential PET-MAD, with D3's dispersion, relaxed 64 placings of 4 pairs of endings, and has a work of separation of 0.62 J/m² for this one", "GaSb(111)A is made neutral by a partly filled outer plane, and ends, before relaxing and in 4 cells of its face, in Ga₃, Sb₄ at 0.9 Å", "Al₅C₃N ends, before relaxing and in one cell of its face, in AlC, Al at 2.2 Å"], "other_endings": ["in the same DFT with Al₅C₃N ending in AlN, AlC at 2.1 Å, which ranks 0.23 J/m² behind: valence offset −1.40 eV, conduction offset +0.28 eV, dipole −0.49 eV and work of separation 0.38 J/m², with a bare ionisation energy of 5.09 eV for Al₅C₃N and N–Ga nearest across (its joined cell's furthest atom, of Ga, moved 0.78 Å; less sure, for a field in a slab and states deep in a bare slab's gap)", "in the same DFT with GaSb ending in Sb, Ga₄ at 2.6 Å, which ranks 0.27 J/m² behind: valence offset −1.05 eV, conduction offset +0.63 eV, dipole −1.07 eV and work of separation 0.47 J/m², with a bare ionisation energy of 4.63 eV for GaSb and C–Sb nearest across (its joined cell's furthest atom, of Sb, moved 2.38 Å; less sure, for a rearranged joined cell and a rearranged bare slab)"], "bonding": "shortest distance across 2.37 Å (C–Ga, the film's atom first); contacts within 1.17 times their covalent radii and 0.7 Å of both atoms' shortest: Al–Ga 9.3 per nm² at 2.77–2.84 Å, Al–Sb 4.6 per nm² at 2.98–3.01 Å", "structure": {"cell_A": [[8.64, 0.0, 0.0], [-4.32, 7.483, 0.0], [0.0, 0.0, 57.6]], "symbols": "Ga Sb Sb Sb Sb Ga Ga Ga Ga Sb Sb Sb Sb Ga Ga Ga Ga Sb Sb Sb Sb Ga Ga Ga Ga Sb Sb Sb Sb Ga Ga Ga Ga Sb Sb Sb Sb Ga Ga Ga Ga Sb Sb Sb Sb Ga Ga Ga Ga Sb Sb Sb Sb Ga Ga Ga Al N Al C Al C Al C Al Al N Al C Al C Al C Al Al N Al C Al C Al C Al Al N Al C Al C Al C Al Al N Al C Al C Al C Al Al N Al C Al C Al C Al Al N Al C Al C Al C Al Al N Al C Al C Al C Al Al N Al C Al C Al C Al Al N Al C Al C Al C Al Al N Al C Al C Al C Al Al N Al C Al C Al C Al Al N Al C Al C Al C Al Al N Al C Al C Al C Al", "substrate_atoms": 56, "positions_from_the_learned_potential_A": [[6.5, 1.23, 6.63], [2.17, 6.34, 8.01], [4.43, 2.43, 8.01], [-2.15, 6.23, 7.75], [-0.08, 2.44, 8.01], [-4.19, 7.41, 8.94], [-2.15, 3.88, 8.94], [-0.11, 7.41, 8.93], [2.17, 3.74, 8.59], [-4.31, 7.48, 11.57], [-2.16, 3.75, 11.58], [-0.01, 7.48, 11.57], [2.16, 3.74, 11.4], [2.16, 1.25, 12.41], [-0.0, 4.99, 12.41], [6.48, 1.25, 12.41], [4.32, 4.99, 12.41], [2.16, 1.25, 15.06], [-0.0, 4.99, 15.06], [6.48, 1.25, 15.06], [4.32, 4.99, 15.06], [4.32, 2.49, 15.94], [2.16, 6.24, 15.94], [0.0, 2.49, 15.94], [-2.16, 6.24, 15.94], [4.32, 2.49, 18.58], [2.16, 6.24, 18.58], [0.0, 2.49, 18.58], [-2.16, 6.24, 18.58], [-2.16, 3.74, 19.46], [-0.0, 0.0, 19.46], [2.16, 3.74, 19.46], [4.32, 0.0, 19.46], [-2.16, 3.74, 22.11], [-0.0, 0.0, 22.11], [2.16, 3.74, 22.11], [4.32, 0.0, 22.11], [-0.0, 4.99, 22.99], [2.16, 1.25, 22.99], [4.32, 4.99, 22.99], [6.48, 1.25, 22.99], [-0.01, 5.0, 25.63], [2.19, 1.23, 25.63], [4.27, 4.98, 25.63], [6.48, 1.31, 25.63], [2.12, 6.3, 26.49], [4.31, 2.51, 26.6], [-2.19, 6.2, 26.5], [0.05, 2.51, 26.49], [2.29, 6.67, 29.1], [4.31, 2.52, 29.3], [-2.59, 6.18, 29.1], [0.28, 2.2, 29.1], [-1.79, 3.65, 29.81], [-0.3, 7.24, 29.81], [2.07, 4.16, 29.82], [4.32, 2.52, 50.83], [6.17, 2.17, 50.97], [6.18, 2.17, 48.92], [4.32, 2.52, 48.59], [4.32, 2.53, 46.68], [6.17, 2.17, 45.68], [4.94, 0.74, 44.68], [4.94, 0.74, 42.77], [6.17, 2.17, 42.46], [4.94, 0.74, 40.45], [6.17, 2.17, 40.45], [6.18, 2.17, 38.44], [4.94, 0.74, 38.13], [4.94, 0.71, 36.23], [6.19, 2.18, 35.25], [4.32, 2.52, 34.34], [4.32, 2.51, 32.46], [6.12, 2.11, 32.06], [1.85, 4.66, 50.83], [3.71, 4.3, 50.97], [3.71, 4.3, 48.92], [1.86, 4.66, 48.59], [1.85, 4.66, 46.68], [3.71, 4.31, 45.68], [2.47, 2.88, 44.68], [2.47, 2.88, 42.77], [3.71, 4.31, 42.46], [2.47, 2.88, 40.45], [3.71, 4.31, 40.45], [3.71, 4.31, 38.44], [2.47, 2.88, 38.13], [2.45, 2.89, 36.23], [3.69, 4.31, 35.24], [1.86, 4.61, 34.16], [1.86, 4.59, 32.14], [3.78, 4.27, 32.06], [1.24, 1.45, 50.83], [3.09, 1.1, 50.97], [3.09, 1.1, 48.92], [1.24, 1.45, 48.59], [1.24, 1.46, 46.68], [3.09, 1.1, 45.68], [-2.47, 7.16, 44.68], [-2.47, 7.16, 42.77], [3.09, 1.1, 42.46], [-2.47, 7.16, 40.45], [3.09, 1.1, 40.45], [3.09, 1.1, 38.44], [-2.47, 7.16, 38.13], [-2.45, 7.15, 36.23], [3.09, 1.07, 35.25], [1.22, 1.43, 34.26], [1.23, 1.42, 32.35], [3.07, 1.17, 32.05], [-0.61, 6.8, 50.83], [1.24, 6.44, 50.97], [1.24, 6.44, 48.92], [-0.61, 6.8, 48.59], [-0.61, 6.8, 46.68], [1.24, 6.45, 45.68], [0.0, 5.02, 44.68], [0.0, 5.02, 42.77], [1.24, 6.45, 42.46], [0.0, 5.02, 40.45], [1.24, 6.44, 40.45], [1.24, 6.44, 38.44], [0.0, 5.02, 38.13], [0.0, 5.01, 36.2], [1.23, 6.41, 35.18], [-0.58, 6.82, 34.16], [-0.56, 6.83, 32.14], [1.33, 6.44, 31.92], [-1.23, 3.59, 50.83], [0.62, 3.24, 50.97], [0.62, 3.24, 48.92], [-1.23, 3.59, 48.59], [-1.23, 3.59, 46.68], [0.62, 3.24, 45.68], [-0.61, 1.81, 44.68], [-0.62, 1.81, 42.77], [0.62, 3.24, 42.46], [-0.61, 1.81, 40.45], [0.62, 3.24, 40.45], [0.62, 3.24, 38.44], [-0.61, 1.81, 38.13], [-0.62, 1.82, 36.23], [0.6, 3.25, 35.18], [-1.27, 3.6, 34.17], [-1.29, 3.61, 32.14], [0.57, 3.14, 31.92], [6.79, 0.38, 50.83], [0.0, 0.03, 50.97], [0.0, 0.03, 48.92], [6.79, 0.38, 48.59], [6.79, 0.39, 46.68], [0.0, 0.03, 45.68], [3.09, 6.09, 44.68], [3.09, 6.09, 42.77], [0.0, 0.03, 42.46], [3.09, 6.09, 40.45], [0.0, 0.03, 40.45], [0.0, 0.03, 38.44], [3.09, 6.09, 38.13], [3.08, 6.06, 36.23], [0.0, 0.02, 35.27], [6.81, 0.37, 34.26], [6.82, 0.38, 32.35], [0.0, 0.02, 31.97], [4.94, 5.73, 50.83], [-1.85, 5.37, 50.97], [-1.85, 5.37, 48.92], [4.94, 5.73, 48.59], [4.94, 5.73, 46.68], [-1.85, 5.38, 45.68], [5.56, 3.95, 44.68], [5.56, 3.95, 42.77], [-1.85, 5.38, 42.46], [5.56, 3.95, 40.45], [-1.85, 5.38, 40.45], [-1.85, 5.38, 38.44], [5.56, 3.95, 38.13], [5.58, 3.95, 36.23], [-1.83, 5.38, 35.18], [4.94, 5.75, 34.26], [4.92, 5.74, 32.35], [-1.9, 5.45, 31.92]], "relaxed_positions_A": [[6.5, 1.23, 6.63], [2.17, 6.34, 8.01], [4.43, 2.43, 8.01], [-2.15, 6.23, 7.75], [-0.08, 2.44, 8.01], [-4.19, 7.41, 8.94], [-2.15, 3.88, 8.94], [-0.11, 7.41, 8.93], [2.17, 3.74, 8.59], [-4.31, 7.48, 11.57], [-2.16, 3.75, 11.58], [-0.01, 7.48, 11.57], [2.16, 3.74, 11.4], [2.16, 1.25, 12.41], [0.0, 4.99, 12.41], [6.48, 1.25, 12.41], [4.32, 4.99, 12.41], [2.16, 1.25, 15.06], [0.0, 4.99, 15.06], [6.48, 1.25, 15.06], [4.32, 4.99, 15.06], [4.32, 2.49, 15.94], [2.16, 6.24, 15.94], [0.0, 2.49, 15.94], [-2.16, 6.24, 15.94], [4.32, 2.49, 18.58], [2.16, 6.24, 18.58], [0.0, 2.49, 18.58], [-2.16, 6.24, 18.58], [-2.16, 3.74, 19.46], [0.0, 0.0, 19.46], [2.16, 3.74, 19.46], [4.32, 0.0, 19.46], [-2.16, 3.74, 22.11], [0.0, 0.0, 22.11], [2.16, 3.74, 22.11], [4.32, 0.0, 22.11], [0.0, 4.99, 22.99], [2.16, 1.25, 22.99], [4.32, 4.99, 22.99], [6.48, 1.25, 22.99], [-0.02, 5.0, 25.62], [2.18, 1.21, 25.63], [4.25, 4.97, 25.64], [6.49, 1.31, 25.64], [2.1, 6.29, 26.48], [4.3, 2.49, 26.6], [-2.2, 6.18, 26.5], [0.06, 2.53, 26.48], [2.29, 6.66, 29.1], [4.29, 2.48, 29.33], [-2.61, 6.21, 29.12], [0.29, 2.25, 29.11], [-1.81, 3.66, 29.8], [-0.3, 7.19, 29.84], [2.07, 4.17, 29.86], [4.32, 2.52, 50.87], [6.18, 2.16, 51.01], [6.18, 2.16, 48.96], [4.33, 2.52, 48.63], [4.32, 2.52, 46.72], [6.18, 2.16, 45.73], [4.94, 0.74, 44.73], [4.94, 0.74, 42.81], [6.17, 2.16, 42.5], [4.94, 0.74, 40.49], [6.18, 2.16, 40.49], [6.18, 2.16, 38.48], [4.94, 0.74, 38.18], [4.93, 0.71, 36.26], [6.19, 2.17, 35.29], [4.33, 2.52, 34.36], [4.33, 2.52, 32.49], [6.12, 2.1, 32.07], [1.86, 4.65, 50.87], [3.71, 4.3, 51.01], [3.71, 4.3, 48.96], [1.86, 4.65, 48.63], [1.86, 4.66, 46.72], [3.71, 4.3, 45.73], [2.47, 2.88, 44.73], [2.47, 2.88, 42.81], [3.71, 4.3, 42.5], [2.47, 2.88, 40.49], [3.71, 4.3, 40.49], [3.71, 4.3, 38.48], [2.47, 2.87, 38.18], [2.46, 2.89, 36.26], [3.69, 4.31, 35.28], [1.86, 4.61, 34.19], [1.86, 4.59, 32.18], [3.79, 4.28, 32.08], [1.24, 1.45, 50.87], [3.09, 1.09, 51.01], [3.09, 1.09, 48.96], [1.24, 1.45, 48.63], [1.24, 1.45, 46.72], [3.09, 1.09, 45.73], [-2.46, 7.15, 44.73], [-2.47, 7.15, 42.81], [3.09, 1.09, 42.5], [-2.46, 7.15, 40.49], [3.09, 1.09, 40.49], [3.09, 1.09, 38.48], [-2.46, 7.15, 38.18], [-2.45, 7.15, 36.26], [3.09, 1.07, 35.28], [1.22, 1.43, 34.29], [1.23, 1.42, 32.39], [3.07, 1.18, 32.06], [-0.61, 6.79, 50.87], [1.24, 6.44, 51.01], [1.24, 6.44, 48.96], [-0.61, 6.79, 48.63], [-0.61, 6.8, 46.72], [1.24, 6.44, 45.73], [0.0, 5.01, 44.73], [0.0, 5.01, 42.81], [1.24, 6.44, 42.5], [0.0, 5.01, 40.49], [1.24, 6.44, 40.49], [1.24, 6.44, 38.48], [0.0, 5.01, 38.18], [0.0, 5.01, 36.24], [1.24, 6.42, 35.21], [-0.58, 6.82, 34.19], [-0.56, 6.83, 32.17], [1.34, 6.45, 31.94], [-1.23, 3.58, 50.87], [0.62, 3.23, 51.01], [0.62, 3.23, 48.96], [-1.23, 3.59, 48.63], [-1.23, 3.59, 46.72], [0.62, 3.23, 45.73], [-0.61, 1.81, 44.73], [-0.61, 1.81, 42.81], [0.62, 3.23, 42.5], [-0.61, 1.81, 40.49], [0.62, 3.23, 40.49], [0.62, 3.23, 38.48], [-0.61, 1.81, 38.18], [-0.62, 1.82, 36.26], [0.6, 3.24, 35.22], [-1.27, 3.6, 34.19], [-1.29, 3.61, 32.19], [0.57, 3.14, 31.94], [6.79, 0.38, 50.87], [0.0, 0.02, 51.01], [0.0, 0.02, 48.96], [6.79, 0.38, 48.63], [6.79, 0.38, 46.72], [0.0, 0.02, 45.73], [3.09, 6.08, 44.73], [3.09, 6.08, 42.81], [0.0, 0.02, 42.5], [3.09, 6.08, 40.49], [0.0, 0.02, 40.49], [0.0, 0.02, 38.48], [3.09, 6.08, 38.18], [3.08, 6.06, 36.26], [0.0, 0.02, 35.31], [6.82, 0.37, 34.29], [6.82, 0.39, 32.39], [0.01, 0.02, 31.98], [4.94, 5.72, 50.87], [-1.85, 5.37, 51.01], [-1.85, 5.37, 48.96], [4.94, 5.72, 48.63], [4.94, 5.73, 46.72], [-1.85, 5.37, 45.73], [5.56, 3.94, 44.73], [5.56, 3.94, 42.81], [-1.85, 5.37, 42.5], [5.56, 3.94, 40.49], [-1.85, 5.37, 40.49], [-1.85, 5.37, 38.48], [5.56, 3.94, 38.18], [5.58, 3.95, 36.26], [-1.83, 5.38, 35.22], [4.94, 5.75, 34.29], [4.92, 5.75, 32.4], [-1.9, 5.45, 31.94]], "largest_force_eV_per_A": 0.053}, "notes_on_the_results": {"warnings": ["The slab of GaSb carries a field, by which its levels are put 0.12 eV lower at the interface than in its middle. The values are less sure for that.", "Alone, the slab of GaSb has states deep in its gap, as a face that isn't fully reconstructed does. Its bare levels, the dipole and the work may therefore be far from a real surface's, and so may the line-up where the crystals hardly bond.", "In the slab of Al₅C₃N, the elements' potentials have shifted from the bulk's by amounts that differ by 0.27 eV, and their mean places its edges."]}, "run_times": ["structure search with the learned potential PET-MAD and D3 (182 atoms): 632 s on 16 vCPUs (Intel Xeon).", "r²SCAN+rVV10 potentials and edges of a bulk crystal in our DFT code, 2 runs (2 to 18 atoms): 4 to 10 s each on 16 vCPUs (AMD EPYC).", "HSE06 band edges of a bulk crystal in our DFT code, 2 runs (2 to 18 atoms): 8 s each on 16 vCPUs (AMD EPYC).", "r²SCAN+rVV10 relaxation of a slab in our DFT code, 7 runs (56 to 182 atoms): 46 to 1,175 s each on 16 vCPUs (AMD EPYC, Intel Xeon).", "r²SCAN+rVV10 single point of a slab in our DFT code, 7 runs (56 to 182 atoms): 61 to 655 s each on 16 vCPUs (AMD EPYC, Intel Xeon)."]}